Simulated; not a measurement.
{"property": "local vibrational modes of a defect", "host": "wurtzite GaN", "formula": "GaN", "defect": "Mn on a site of Ga paired with P on a site of N", "symbol": "Mn_Ga–P_N", "charge": "0", "space_group_of_the_host": "P6_3mc", "series": ["Local modes of P on a site of N paired with another defect, in wurtzite GaN", "Local modes of Mn_Ga–P_N in wurtzite GaN, by charge", "Local modes of Mn_Ga–P_N(0) across hosts"], "method": "Every value is calculated by DFT, and not measured, in the plane-wave PAW program VASP 6.6.1, and is in the meta-GGA r²SCAN unless it's under another method's name. The cell has 72 sites, on the lattice of r²SCAN in our DFT code, with one mean-value k-point, a cutoff of 500 eV and the PAW files Ga_d_GW, Mn_pv, N_GW_new and P_GW. Each run began with a rough one in PBEsol. The form and spin that it starts from were the lowest at this charge in HSE06, in a search of many sites, shapes and spins in our DFT code, on an earlier build, in which this charge is stable for some Fermi levels. That leaves out states whose carrier spreads into the host's bands. Such a search misses a lower form in about 4% of cases. r²SCAN relaxed that start, and moved the light atom (P#1) by ±0.02 Å along three axes. The other force constants began as the perfect supercell's in r²SCAN, with guessed springs for new bonds. Those that a local mode needs were then calculated, by further moves along it, until at least 95% of it lay along calculated moves. That analysis is by our own code. To compare methods, the screened hybrid HSE06 and the GGAs PBEsol and RPBE were each set to relax the defect in that cell, and to move it there along the highest of those modes, up to three (only the highest of a degenerate set), allowing for a small change in their shape. All keep that one lattice. Each method's own would change its values. There is no dispersion term, spin–orbit coupling, temperature or zero-point expansion of the lattice.", "lab_check": "For modes of heavier atoms, r²SCAN passed a check against 45 measured lines in semiconductors, with none in an oxide. It found no mode for one. Its harmonic values of the rest were 2.0% off on average and 9% at worst, and its changes between defects in one host were 8% off, with the right sign in 269 of the 270 that were over 3%. HSE06 was about 2% off, and PBEsol and RPBE 3 to 4% too low. Over both H and heavier atoms, 45 isotope shifts were 4.6% off. Most of the measured lines were read in abstracts, reviews and tables, and no mode in a gap of the host's bands was among them.", "known_error": "In 95 defects in oxides, nitrides and other crystals with wide gaps, a cell of about twice this size changed local modes by 0.5% on average and 2.6% at most, but for one that relaxed otherwise. A 2×2×2 k-mesh changed those of about 120 defects by 0.2% on average and 3% at most. Harder PAW files at 950 eV changed 115 defects' modes by 0.5% on average and 7% at most. Moving every atom changed three defects' by at most 0.2%. A mode near a band's edge can count as local in one cell and not in another, and one can be missed if it's weakly localised, above all in a gap, or if it lies mostly on a displaced neighbour. Under 1,000 cm⁻¹ HSE06's values, which come from its forces, are now and then rough. ", "definitions": "A local mode here lies outside the perfect crystal's phonon bands (over 1% above their top, or in a gap and 2.5% clear of them), and has at least 30% of its kinetic energy on the light atoms and their neighbours. The defect's other atoms may have modes of their own, which are given apart, and only where they were calculated and lie over 2% above the bands. The point group is that of the atoms within about 3 Å of the defect, to 0.05 Å. Modes that it makes degenerate are given as one, at their mean, since the cell's shape and its k-points can split them, and can lower the point group too. Wavenumbers are harmonic unless they're called anharmonic, and are for each element's commonest isotope. Whether a mode shows in infrared absorption or Raman scattering isn't calculated. A light atom's force constants and own wavenumbers are with every other atom held, along its three principal axes, and aren't lines of a spectrum. Its quartiles are those of the wavenumbers among which its kinetic energy along that axis is shared once all atoms move. Inside the host's bands these are rough, since they rest mostly on the perfect crystal's force constants, and are no sharp lines. A small v is a vacancy.", "structure_in_r²SCAN": {"shape": "One Mn lies 0.46 Å from a 4-fold site of Ga, with 3 N at 1.98 Å and 1 P at 2.21 Å. One P lies on a 4-fold site of N, with 1 Mn at 2.21 Å and 3 Ga at 2.23 Å. Those two atoms are 2.21 Å apart.", "point_group": "C3v", "atoms_Å": {"P#1": "0.000 0.000 0.000", "Mn#2": "0.007 -0.004 -2.213", "Ga#3": "0.005 2.049 0.884", "Ga#4": "-1.778 -1.014 0.887", "Ga#5": "1.777 -1.019 0.886"}, "largest_force_left_eV/Å": 0.003}, "electrons_in_r²SCAN": {"net_spin_μB": 4, "moments_in_the_atoms'_spheres_μB": {"P#1": -0.1, "Mn#2": 3.61}, "least_gap_within_one_spin_at_the_k_point_eV": 0.85, "energies_of_other_net_spins_above_it_unrelaxed_eV": {"2 μB": 0.97, "6 μB": 1.97}}, "top_of_the_host's_phonon_bands_in_r²SCAN": "742 cm⁻¹, from the force constants of a perfect cell of 156 sites. Those lack the long-range field of the longest longitudinal optical waves, which may lie higher, or in a gap. Without that field a gap among the optical bands can also close, and a mode in it then isn't listed.", "local_modes": [{"r²SCAN_wavenumber_cm⁻¹": 462, "degeneracy": 1, "lies": "in the gap between the host's phonon bands, from 342 to 538 cm⁻¹", "motion": "It mainly stretches Mn#2–P#1.", "shares_of_its_kinetic_energy": {"P#1": 0.71, "Mn#2": 0.15, "Ga#3": 0.03, "Ga#4": 0.03, "Ga#5": 0.02}, "moves_for_a_longest_of_1": {"P#1": "-0.03 0.03 1.00", "Mn#2": "0.00 0.00 -0.35", "Ga#3": "0.00 -0.11 -0.08", "Ga#4": "0.09 0.05 -0.07", "Ga#5": "-0.08 0.04 -0.07"}, "changes_of_bonds_with_those_moves": {"P#1–Mn#2": 1.35, "P#1–Ga#4": -0.53, "P#1–Ga#3": -0.56, "P#1–Ga#5": -0.47}, "direction_of_P#1's_move": "2° from the c axis", "by_method_cm⁻¹": {"r²SCAN": 462, "HSE06": 454, "PBEsol": 452, "RPBE": 463}, "methods'_range_as_%_of_their_mean": 2.4}, {"r²SCAN_wavenumber_cm⁻¹": 444, "degeneracy": 2, "split_in_this_cell_into_cm⁻¹": [445, 444], "lies": "in the gap between the host's phonon bands, from 342 to 538 cm⁻¹", "shares_of_its_kinetic_energy": {"P#1": 0.73, "Ga#5": 0.08, "Ga#3": 0.08, "Ga#4": 0.08}, "by_method_cm⁻¹": {"r²SCAN": 445, "HSE06": 442, "PBEsol": 425, "RPBE": 435}, "methods'_range_as_%_of_their_mean": 4.5}], "light_atoms_in_r²SCAN": [{"atom": "P#1", "neighbours_Å": {"Mn#2": 2.213, "Ga#4": 2.231, "Ga#3": 2.231, "Ga#5": 2.232}, "principal_axes": [{"axis": "-0.04 0.05 1.00", "force_constant_eV/Å²": 19.6, "own_wavenumber_cm⁻¹": 415, "quartiles_cm⁻¹": [460, 460, 460]}, {"axis": "0.77 0.64 0.00", "force_constant_eV/Å²": 18.6, "own_wavenumber_cm⁻¹": 404, "quartiles_cm⁻¹": [440, 440, 440]}, {"axis": "-0.64 0.77 -0.07", "force_constant_eV/Å²": 18.5, "own_wavenumber_cm⁻¹": 403, "quartiles_cm⁻¹": [440, 440, 440]}]}], "bonds_by_method_Å": {"P#1–Mn#2": {"r²SCAN": 2.213, "HSE06": 2.234, "PBEsol": 2.191, "RPBE": 2.194}}, "host_crystal": {"primitive_cell_Å": ["3.1839 0.0000 0.0000", "-1.5920 2.7574 0.0000", "0.0000 0.0000 5.1846"], "supercell_matrices": {"72 sites": [[-2, 1, 1], [2, -1, 1], [3, 3, 1]]}}, "run_times": ["r²SCAN relaxation, force constants and local modes, in VASP, in the small cell (72 atoms): 3,804 s on 16 vCPUs (AMD EPYC).", "HSE06 relaxation and displacements, in VASP, in the small cell (72 atoms): 11,249 s on 32 vCPUs (AMD EPYC).", "PBEsol relaxation and displacements, in VASP, in the small cell (72 atoms): 788 s on 16 vCPUs (AMD EPYC).", "RPBE relaxation and displacements, in VASP, in the small cell (72 atoms): 888 s on 16 vCPUs (Intel Xeon).", "r²SCAN single point at another spin, in VASP, in the small cell, 2 runs (72 atoms): 302 to 349 s each on 16 vCPUs (Intel Xeon)."]}